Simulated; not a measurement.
{"reaction": "SiH(CH3)3 + HBr → SiHBr(CH3)2 + CH4", "what": "Protolysis in the gas: the Br of HBr takes the place of CH3 on Si, and that leaves with its H.", "about": "One reaction of two uncharged molecules in the gas. The first is a precursor for atomic layer or chemical vapour deposition, a fragment of one or the product of its earlier exchanges, and the other a co-reactant, etchant, by-product or radical that it may meet. Such reactions run where doses overlap, and are only analogues of those on a surface. The reaction was listed by rule, so the same pair may react faster in another way, and its molecules may never have been made. Each is taken as a monomer, though some, such as BH3 and many of Al's, dimerise. Formulas show which atoms are joined, and no multiple bonds.", "method": {"program": "PySCF 2.15.1, in Gaussian basis sets with density fitting. Elements beyond Kr have scalar-relativistic core potentials, and lighter ones no relativity.", "search": "The learned potential OrbMol-v2 searched each molecule's shapes, conformers and spins. It sought the path from random guesses with the bonds half made, and by drawing the free molecules together, and followed each saddle down on both sides. Isomers of one complex are taken to interconvert freely.", "structures": "The lowest few forms of each molecule and the lowest path's saddles were relaxed in ωB97X-D3(BJ), in def2-TZVP with def2-SVP on C and H. So were that path's intermediates, and the reactants' complex and the deepest one where the potential binds them by over 34 kJ/mol, in one whole spin. That functional also gave the harmonic vibrations (by finite differences), the dipoles, the Mayer bond orders and the Hirshfeld charges, whose free atoms are spherical, spin-restricted Hartree–Fock ones.", "energies": "Single points on those structures in def2-TZVPD, with no counterpoise correction. ωB97M-V is the main method, and each molecule has the spin that is lowest in it. Open shells are unrestricted, and so is a singlet saddle, pair's complex or molecule with a partly filled d shell, where ωB97X-D3(BJ) finds that lower. Those states were tested for stability only in that functional, from which the others start. The d⁰ molecules of Cr, Ru and Os were tested too, unless a doubt says otherwise, but are taken as open shells only where all four functionals prefer that by 8 kJ/mol or more, since exact exchange favours it. Other singlet molecules are restricted and untested. r²SCAN has no exact exchange, and usually puts barriers too low. Spin–orbit coupling is left out, but for the levels of free O, OH and halogen atoms, which are from separate first-order PBE0 runs in our DFT code.", "CCSD(T)": "On restricted Hartree–Fock orbitals with a frozen core, in def2-TZVPP, plus MP2's change on going to def2-QZVPP. It isn't extrapolated to a complete basis. Transition metals' outer s and p shells, and the d shells of Ga to Br and In to I, are correlated in these valence bases with no counterpoise correction, which overbinds their saddles and complexes (by up to 26 kJ/mol, or 39%, in a few tests in MP2).", "thermal_terms": "Ideal gases at 1 bar, of rigid rotors with unscaled harmonic vibrations, each in one conformer. The entropy of modes under about 100 cm⁻¹ is damped by Grimme's formula. All the methods share these terms.", "rates": "Transition-state theory from the free reactants over each saddle, with Eckart's tunnelling. That is in series with their meeting, as hard spheres 5 Å across, and with the products' parting, by detailed balance with such a meeting (or for a single product, with its falling apart at kT/h). They're forward rates, in the limit of high pressure, with any complex in a steady state. An error of 10 kJ/mol changes one eightfold at 300 °C. The shared entropies' error can be tenfold too, and isn't in the spread."}, "known_errors": ["Against measurements on small molecules, ωB97M-V missed three of our five marks. Its reaction enthalpies are off by 7 kJ/mol on average (8%) in 27 cases with no transition metal, which passed, and by 20 (24%) in 14 with one, which missed. Its 16 rates of abstraction are off threefold on average, which passed. Its 12 other rates are off twentyfold, and their changes between like cases by 106%, which missed. The worst are its only two of transition metals: Ti(NMe2)4 with NH3 is ten million times too slow, for no known reason, and Fe(CO)4 with H2, which changes spin, 20,000 times too fast. Its 20 activation energies are off by 7 kJ/mol (42%), which missed. In that order CCSD(T), which lacks that Ti case, is off by 6%, 16%, elevenfold, eightfold and 21%. Four more cases have no calculated rate. Nearly all the rates are of silanes and germanes, and none is of Mo, W, Ru, Rh or Ir, nor of an exchange between centres, a silylation, an addition to an oxo or a transfer of O.", "In 47 random cases with a rate, most of them small, a separate search from other random starts gave one over ten times higher in 1 (2%), by 300,000 times, and over ten times lower in 2.", "DFT refines only the potential's lowest saddle for a stage, unless that fails. "], "molecules": {"SiH(CH3)3": {"spin": "singlet", "reacting_bonds": ["Si–C 1.87 Å, order 1.11"], "charges_e": ["Si +0.36"], "dipole_D": 0.64, "symmetry_number": 3}, "HBr": {"spin": "singlet", "reacting_bonds": ["H–Br 1.42 Å, order 0.99"], "dipole_D": 0.95, "symmetry_number": 1}, "SiHBr(CH3)2": {"spin": "singlet", "reacting_bonds": ["Si–Br 2.23 Å, order 1.08"], "charges_e": ["Si +0.35"], "dipole_D": 2.36, "symmetry_number": 1}, "CH4": {"spin": "singlet", "reacting_bonds": ["H–C 1.10 Å, order 1.00"], "dipole_D": 0.0, "symmetry_number": 12}}, "reaction_enthalpy_at_298_K_kJ_mol": {"ωB97M-V": -103.9, "PW6B95-D3(BJ)": -108.1, "PBE0-D3(BJ)": -105.1, "r²SCAN-D4": -106.8, "CCSD(T)": -103.8, "range": "4.3 kJ/mol, 4% of their mean size", "signs": "agree"}, "of_which_zero_point_kJ_mol": 8.8, "reaction_entropy_at_298_K_J_mol_K": 3.2, "ωB97M-V_reaction_free_energy_at_1_bar_kJ_mol": {"100 °C": -105.0, "200 °C": -105.1, "300 °C": -105.0, "400 °C": -104.7}, "paths": [{"whole_spin": "singlet", "tries": 128, "path": "The lowest found. A lower one may exist.", "stages": [{"saddle_between": "the reactants' complex and the products' complex, by descents on the potential, whose saddle is like this one", "imaginary_mode_cm-1": "326i", "enthalpy_over_the_free_reactants_at_298_K_kJ_mol": {"ωB97M-V": 134.8, "PW6B95-D3(BJ)": 129.9, "PBE0-D3(BJ)": 121.4, "r²SCAN-D4": 121.0, "CCSD(T)": 145.7, "range": "24.7 kJ/mol, 19% of their mean size", "signs": "agree"}, "of_which_zero_point_kJ_mol": 8.5, "entropy_at_298_K_J_mol_K": -138.5, "parting": ["Si–C 2.15 Å, order 0.58", "H–Br 1.96 Å, order 0.36"], "forming": ["Si–Br 2.99 Å, order 0.24", "H–C 1.23 Å, order 0.53"], "other_bonds_between_the_two": ["Si–H 1.84 Å, order 0.18"], "charge_on_the_first_reactants_atoms_e": 0.36, "structure_Å": "C 0.00 0.00 0.00; H -1.00 0.33 0.31; H 0.77 0.37 0.70; H 0.00 -1.10 0.02; Si 0.39 0.61 -1.70; H 1.88 0.78 -1.77; C 0.69 -0.97 -3.13; H 1.39 -1.50 -2.48; H 0.13 -1.73 -3.71; H 1.19 -0.30 -3.84; C -0.36 2.13 -2.43; H -1.33 2.34 -1.96; H -0.54 2.00 -3.51; H 0.33 2.98 -2.29; Br -2.33 -0.48 -2.26; H -0.43 -0.68 -2.71"}]}], "rates": {"°C": [100, 200, 300, 400], "log10_rate_constant_cm3_per_molecule_and_s": {"ωB97M-V": [-32.5, -28.4, -25.7, -23.8], "PW6B95-D3(BJ)": [-31.8, -27.9, -25.2, -23.4], "PBE0-D3(BJ)": [-30.7, -26.9, -24.5, -22.7], "r²SCAN-D4": [-30.6, -26.9, -24.4, -22.7], "CCSD(T)": [-34.0, -29.6, -26.7, -24.6], "range": [3.4, 2.7, 2.3, 1.9]}, "ωB97M-V_log10_chance_per_collision": [-23.1, -19.0, -16.3, -14.5], "ωB97M-V_limited_at_300_°C_by": "a saddle", "ωB97M-V_tunnelling_factor_at_the_highest_saddle": [1.1, 1.0, 1.0, 1.0]}, "run_times": ["search over shapes, conformers and spins, with the learned potential OrbMol-v2, 4 runs (2 to 14 atoms): 9 to 17 s each on 4 vCPUs (AMD EPYC, Intel Xeon).", "ωB97X-D3(BJ) relaxations and vibrations, and single points in four functionals, in PySCF, 4 runs (2 to 14 atoms): 10 to 216 s each on 4 vCPUs (AMD EPYC).", "search for a reaction's path, with the learned potential OrbMol-v2, 2 runs (16 atoms): 200 to 323 s each on 16 vCPUs (AMD EPYC, Intel Xeon).", "ωB97X-D3(BJ) saddle search and vibrations, and single points in four functionals, in PySCF (16 atoms): 325 s on 8 vCPUs (AMD EPYC).", "CCSD(T) in a triple-zeta basis, and MP2 in that and a quadruple-zeta one, in PySCF (16 atoms): 1,199 s on 16 vCPUs (AMD EPYC).", "CCSD(T) in a triple-zeta basis, and MP2 in that and a quadruple-zeta one, in PySCF, 2 runs (11 to 14 atoms): 356 to 525 s each on 8 vCPUs (AMD EPYC, Intel Xeon).", "CCSD(T) in a triple-zeta basis, and MP2 in that and a quadruple-zeta one, in PySCF, 2 runs (2 to 5 atoms): 6 to 7 s each on 4 vCPUs (AMD EPYC)."]}